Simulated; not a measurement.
{"title": "N (adatom) + Si (top layer) → N (top layer) + Si (adatom), on Si(001)-2×1, strained by −3.0% in its plane", "sort": "incorporation of an adatom", "process": "epitaxy on Si from the vapour, or its doping, pretreatment or contamination", "equation": "N (adatom) + Si (top layer) → N (top layer) + Si (adatom)", "surface": "Si(001)-2×1, strained by −3.0% in its plane: rows of dimers, eight to a cell. It is clean.", "series": [{"series": "incorporation of an adatom, as the dopant changes (crystal: Si; face: (001)-2×1; cover: none; strain: strained by −3.0% in its plane)", "what_changes": "the dopant", "here": "N"}, {"series": "incorporation of an adatom, as the strain changes (dopant: N; crystal: Si; face: (001)-2×1; cover: none)", "what_changes": "the strain", "here": "strained by −3.0% in its plane"}], "method": {"slab": "The slab has 7 atomic layers, and was built, before its strain, at the bulk's r²SCAN+rVV10 lattice constants. Its lowest two layers are held, as is the underside's ending of H. The top's reconstruction and cover were chosen, and weren't tested against others. For this record DFT relaxed all but the 64 held atoms of the slab's 145 (Si₁₁₂NH₃₂), in a periodic cell of 14.91 by 14.91 Å at 90° (2.22 nm²) that is 22.5 Å high.", "dft": "Plane-wave PAW DFT in our DFT code, with a cutoff of 510 eV (around which the plane waves fade out), the single k-point (0.25, 0.25), Gaussian smearing of 0.02 eV and a dipole correction. Structures were converged on r²SCAN+rVV10's own forces, to 0.03 eV/Å unless a doubt says otherwise, by our optimiser, in which a learned potential only chooses the next point. Each energy is then a single point with a search for lower electronic states, magnetic ones included. The values in HSE06-D3(BJ), rev-vdW-DF2 and RPBE are such single points on r²SCAN+rVV10's structures, and not those methods' own minima or saddles. RPBE has no dispersion term, so can put a state that dispersion binds, as it does a large adsorbed molecule, far too high.", "search": "Where a state's sites or forms were searched, that was done with the potential PET-MAD (PET-MAD-S 1.6, learned from r²SCAN without spin), with D3(BJ) added. DFT relaxed the lowest few, and its lowest is given, passing over any that were seen to have split or swapped atoms. A lower form may exist.", "warnings": "The optimiser's points go through the program's interface for dynamics, which can warn of a trajectory's energy whenever the search jumps to an unrelated structure. A real change of electronic state at a given structure shows against its single point, and is then listed as a doubt."}, "known_errors": ["This sort of energy hasn't been checked against measurements.", "On our structures, mostly of non-metals, VASP's single points repeated 133 of r²SCAN+rVV10's barriers to 0.008 eV on average (1% of their mean size), and 159 reaction energies to 0.012 eV (1%). A finer k-mesh moved such values by under 0.01 eV on average (under 1%), and by 0.17 eV at most.", "Energies are electronic ones, extrapolated to no smearing, with no zero-point, thermal or entropy terms and no spin–orbit coupling. They hold for this slab and coverage, and the slab's size wasn't varied for this case."], "values": [{"quantity": "incorporation energy", "definition": "The change in energy as an adatom of N and one Si atom of the top layer swap roles, which is negative where that is favoured. Each adatom is in the lowest place that was found near the site, other than those in which it enters the lattice, which can be lower. No path between the two was calculated.", "eV": {"r²SCAN+rVV10": -0.94, "HSE06-D3(BJ)": -0.88, "rev-vdW-DF2": -0.88, "RPBE": -0.86}, "agreement": "The slab's 3 methods with dispersion agree on the sign, and span 0.06 eV, or 6% of r²SCAN+rVV10's value. RPBE, without dispersion, has the same sign as r²SCAN+rVV10."}], "notes": ["HSE06-D3(BJ)'s values are less sure, since the program warned of the state “N as an adatom” and the state “N in the top layer, and the Si atom that it displaced as an adatom nearby” (dispersion reference change)."], "states": {"about": "All of these are r²SCAN+rVV10's, unless a key names another method. An atom's number is its place in the cell, and a bonded neighbour is any atom within about 1.3 times the sum of the covalent radii, which at a saddle can be a mere contact. Bader's charges are left out where their basins were doubtful, and on a slab with covalent bonds between like atoms, where their signs can mislead. Löwdin's are on another scale, and are too positive by the electrons that their orbitals miss, as their mean shows. Atoms' moments are Hirshfeld's. A slab's gap and edges are those of the whole thin slab at its k-points, surface states and underside included, so they aren't the material's own. Those points omit Γ, so they can overstate even the slab's gap, and serve only to compare states. The dipole is the whole cell's, and is positive where its positive end is on top.", "each": [{"state": "N as an adatom", "formula": "Si₁₁₂NH₃₂", "forms_relaxed_by_dft": 3, "bonded_neighbours_Å": {"N145": "Si16 1.64, Si15 1.67", "Si11": "Si23 2.29, Si27 2.29, Si12 2.34"}, "loewdin_charges_e": {"N145": -0.89, "Si11": 0.26, "mean of all atoms": 0.04}, "moments_muB": {"cell": 1.0, "Si15": 0.47}, "gap_eV": {"r²SCAN+rVV10": 0.54, "HSE06-D3(BJ)": 0.85}, "band_edges_from_the_vacuum_eV": {"r²SCAN+rVV10": {"highest_filled": -5.14, "lowest_empty": -4.6}, "HSE06-D3(BJ)": {"highest_filled": -5.25, "lowest_empty": -4.4}}, "dipole_e_Å": -0.34, "positions_Å": "Si11 8.48 7.42 14.73; Si12 10.67 7.45 15.53; Si15 7.84 11.18 15.37; Si16 10.65 11.19 14.99; Si23 7.54 5.46 13.99; Si27 7.48 9.34 13.96; N145 9.38 11.18 16.02"}, {"state": "N in the top layer, and the Si atom that it displaced as an adatom nearby", "formula": "Si₁₁₂NH₃₂", "forms_relaxed_by_dft": 8, "bonded_neighbours_Å": {"Si145": "Si12 2.33, Si16 2.38, Si28 2.39", "N11": "Si27 1.79, Si12 1.79, Si23 1.82"}, "loewdin_charges_e": {"Si145": -0.02, "N11": -0.89, "mean of all atoms": 0.04}, "moments_muB": {"cell": 1.0, "Si15": 0.56}, "gap_eV": {"r²SCAN+rVV10": 0.81, "HSE06-D3(BJ)": 1.16}, "band_edges_from_the_vacuum_eV": {"r²SCAN+rVV10": {"highest_filled": -5.31, "lowest_empty": -4.5}, "HSE06-D3(BJ)": {"highest_filled": -5.47, "lowest_empty": -4.31}}, "dipole_e_Å": -0.23, "positions_Å": "N11 8.14 7.44 14.57; Si12 9.88 7.55 14.98; Si16 10.41 11.02 15.20; Si23 7.65 5.81 13.93; Si27 7.59 9.00 13.89; Si28 11.14 9.28 13.74; Si145 11.30 9.01 16.11"}]}, "run_times": ["relaxations with the learned potential PET-MAD and D3(BJ), 2 runs (145 atoms): 199 to 535 s each on 8 vCPUs (AMD EPYC, Intel Xeon).", "r²SCAN+rVV10 relaxation in our DFT code, with the learned potential PET-MAD choosing the steps, 11 runs (145 atoms): 255 to 757 s each on 16 vCPUs (AMD EPYC, Intel Xeon).", "r²SCAN+rVV10 single point in our DFT code, with a search for lower electronic states, 11 runs (145 atoms): 167 to 420 s each on 16 vCPUs (AMD EPYC, AMD EPYC 9755, Intel Xeon, Intel Xeon 6975P-C).", "rev-vdW-DF2 single point in our DFT code, with a search for lower electronic states, 2 runs (145 atoms): 70 to 94 s each on 16 vCPUs (AMD EPYC).", "RPBE single point in our DFT code, with a search for lower electronic states, 2 runs (145 atoms): 85 to 102 s each on 16 vCPUs (AMD EPYC, Intel Xeon).", "HSE06-D3(BJ) single point in our DFT code, with a search for lower electronic states (145 atoms): 949 s on 16 vCPUs (AMD EPYC 9755).", "HSE06-D3(BJ) single point in our DFT code, with a search for lower electronic states (145 atoms): 28 s on one H100."]}